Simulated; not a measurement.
{"formula": "CaLaAg", "space_group": "P-62m", "property": "magnetic ground state among collinear orders", "method": {"name": "r²SCAN", "program": "dft", "known_error": "On metals with no moment on V to Ni or in an f shell in our tests, it told rightly whether a magnet has a net moment or is an antiferromagnet in 4 of 7, gave moments to 7 of 18 that have no magnetic order, and made weak magnets' moments several times too large. Its competing phases and elements may have used any of our builds. Put on one zero, their energies agreed within 0.13 meV per atom in nine of ten, but about one magnetic run in fifty ended in another state."}, "notes": ["The moments are spins alone, and a site's is that within a sphere whose radius is about 0.4 of its atom's shortest bond.", "r²SCAN can give a metal moments that are too large, or that the real one lacks, and can choose the wrong order."], "caution": "Some of these results are doubtful; see the notes after them.", "structure": {"cell": {"a": 8.772, "c": 4.212}, "sites": [["Ca", "3f", 0.2527, 0, 0], ["La", "3g", 0.5972, 0, 0.5], ["Ag", "1b", 0, 0, 0.5], ["Ag", "2c", "1/3", "2/3", 0]], "relaxed_in": "r²SCAN", "starting_structure": "a guess, made by putting other elements into another crystal's structure, and relaxing or resizing it with learned potentials"}, "values": {"magnetic_order": "ferromagnetic", "kind_of_order_is_decided_in_this_method": false, "net_moment_μB_per_formula_unit": 0.8, "magnetisation_T": 0.099, "site_moments_μB": {"Ca": 0.06, "La": 0.26}, "spin_polarisation_at_fermi_level_percent": -21, "list_of_orders": [{"order": "parallel spins", "energy_meV_per_magnetic_atom": 0}, {"order": "another order (0.3 μB on only 1/3 of the La)", "energy_meV_per_magnetic_atom": 20}, {"order": "spins opposed in none of the La–La pairs at 4.21 Å, 2/3 at 4.63 Å and 2/3 at 6.12 Å", "energy_meV_per_magnetic_atom": 26}, {"order": "spins opposed in half of the La–La pairs at 4.21 Å, none at 4.63 Å and none at 6.12 Å", "energy_meV_per_magnetic_atom": 29}]}, "ground_state": {"method": "r²SCAN", "program": "dft", "energy_above_hull_meV_per_atom": 85}, "notes_on_the_results": {"notes": ["By their coarse meshes of k-points, the list's energies can be several meV off.", "The polarisation is averaged over about 0.1 eV, and is negative since it favours the minority spin.", "The magnetic order is undecided, since the lowest states are too close to rank with confidence. One of them has opposed spins and no net moment, and the values are for another.", "This is the lowest state found from 13 collinear starts. The list's distances and energies, per La, are from rougher runs with fewer k-points, on the structure relaxed from parallel spins. With the two compared states relaxed and with the full k-points, the best other state (spins opposed in none of the pairs at 4.21 Å, 2/3 at 4.63 Å and none at 6.12 Å) lies 3.8 meV per La higher. The list leaves out the state without moments, which lies at +78.", "The best other state, which lay at +20 meV per La in the rougher runs, has relaxed into a structure that differs from the ground state's by a strain of up to 6.4% and shifts of up to 0.20 Å. A start with parallel spins that is relaxed from there reaches no clearly lower form."]}}